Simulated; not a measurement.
{"material": "P-4m2 Si₃Ge(112) [diamond structure (110)] on Pbca ZnAs(010)", "family": "junctions of semiconductors and insulators", "design": {"substrate": "ZnAs", "film": "Si3Ge", "fit": 1}, "method": "One abrupt interface between two stoichiometric slabs in vacuum, at 0 K, with the film strained to the substrate. Indices are on the axes of each space group's standard setting. Each crystal was relaxed beforehand in r²SCAN+rVV10 in VASP. The learned potential PET-MAD ranked its faces and endings, and with D3 chose the arrangement, and but for magnetic metals and some other magnets set the film's thinning and inner displacements and each slab's far face, which DFT holds as they are. r²SCAN+rVV10 in our DFT code (PAW, 480 eV, dipole correction) relaxed up to 6 Å on each side of the interface, and the same atoms of each slab alone, for up to three pairs of endings. The values are those of the pair with the highest work of separation less the cost of its two cuts, which is the potential's less what the bare slabs gain in DFT. Band edges are those of the unstrained bulk crystals in HSE06, plus any spin–orbit shift, lined up by the atoms' potentials in each slab's middle, and followed to the interface along any field there. The spin–orbit shifts of ZnAs and Si₃Ge are from r²SCAN in VASP.", "check_against_measurements": {"summary": "The valence offsets were compared with published measurements on 103 pairs, whatever face was measured, and the conduction offsets on 40, many of them derived from measured gaps. They were 0.91 and 0.93 eV off (root mean square). Half of the valence offsets were within 0.38 eV, but 19 missed by over 1 eV, and the worst by 3.9 eV. Sorted afterwards, those with a face that is said to be made neutral by a partly filled plane, or with a warning of a field, did no better than predicting no change, and those with a gap of over 6 eV were about 1.2 eV off. The work and the dipole are unchecked. About a fifth of the library was added after this comparison: most of its magnets, ordered alloys and semimetals, every crystal of over 24 atoms, and those with Pr, Nd or a noble gas.", "properties": {"valence offset": {"bar": "missed, with a mean error in a change of 0.92 eV, against a bar of 0.35 and 1.76 for predicting no change", "least_change_taken_as_resolved": "0.95 eV"}, "conduction offset": {"bar": "missed, with a mean error in a change of 0.70 eV, against a bar of 0.35 and 1.42 for predicting no change", "least_change_taken_as_resolved": "0.95 eV"}}}, "warnings": ["Si₃Ge is a small ordered cell, which stands for a crystal whose mixed atoms are usually disordered. Its gap and band edges may differ from a random one's by a few tenths of an eV.", "Nothing tests how far the two crystals would react in time, or whether this interface could be grown. Other faces, endings or oxygen contents can give very different values."], "caution": "Some of these results are doubtful; see the notes after them.", "substrate": {"formula": "ZnAs", "space_group": "Pbca", "lattice_lengths_A": [5.661, 7.215, 7.531], "face": "(010)", "cells_in_the_ending": 1, "outer_planes_before_relaxing": "Zn₂, As₂ at 0.3 Å, As₂ at 1.4 Å, Zn₂ at 1.7 Å", "on_the_relaxed_bare_face": "each element's outermost atom lies at a depth of 0.0 Å for As and 0.7 Å for Zn", "hse06_gap_eV": 0.91, "r2scan_rvv10_gap_without_spin_orbit_coupling_eV": 0.78, "spin_orbit_coupling_included": true, "bare_ionisation_energy_eV": 4.87, "bare_electron_affinity_eV": 3.96}, "film": {"formula": "Si3Ge", "space_group": "P-4m2", "lattice_lengths_A": [3.868, 3.868, 5.496], "face": "(112)", "cells_in_the_ending": 1, "outer_planes_before_relaxing": "Si₃Ge, Si₃Ge at 2.0 Å", "on_the_relaxed_bare_face": "each element's outermost atom lies at a depth of 0.0 Å for Ge and 0.3 Å for Si", "note": "The lattice lengths are the unstrained crystal's, and the bare levels the strained film's.", "hse06_gap_eV": 0.82, "r2scan_rvv10_gap_without_spin_orbit_coupling_eV": 0.47, "spin_orbit_coupling_included": true, "bare_ionisation_energy_eV": 5.22, "bare_electron_affinity_eV": 4.39}, "fit": "1 cell of Si₃Ge(112) on 1 of ZnAs(010), with [1-10] along [100], in 42.6 Å² and 108 atoms; the film is strained by +3.5% and −2.9% in the plane and −0.6% along its normal", "values": {"valence_offset_eV": 0.14, "conduction_offset_eV": 0.06, "work_of_separation_J_per_m2": 1.97, "shortest_distance_across_A": 2.34, "interface_dipole_eV": 0.48, "alignment": "between types I and II, as the two conduction edges are nearly level"}, "standard_errors": {}, "definitions": {"valence_offset_eV": "The film's valence edge less the substrate's.", "conduction_offset_eV": "The film's conduction edge less the substrate's.", "work_of_separation_J_per_m2": "The energy to part the interface into two relaxed slabs, with the film still strained.", "shortest_distance_across_A": "The shortest distance between an atom of the substrate and one of the film.", "interface_dipole_eV": "How far joining raises the film's levels against the substrate's, from where a common vacuum level puts them."}, "search": ["the learned potential PET-MAD, with D3's dispersion, relaxed 32 placings, and has a work of separation of 1.98 J/m² for this one", "ZnAs ends, before relaxing and in one cell of its face, in Zn₂, As₂ at 0.3 Å, As₂ at 1.4 Å, Zn₂ at 1.7 Å", "Si₃Ge ends, before relaxing and in one cell of its face, in Si₃Ge, Si₃Ge at 2.0 Å", "Si₃Ge's indices are on its ordered cell's axes, and its (112) is the (110) face of its parent diamond structure", "the far face of Si₃Ge, away from the interface, is capped with hydrogen, which the count of atoms includes"], "other_endings": [], "bonding": "shortest distance across 2.34 Å (Si–Zn, the film's atom first); contacts within 1.17 times their covalent radii and 0.7 Å of both atoms' shortest: Si–Zn 2.3 per nm² at 2.34 Å, Ge–Zn 2.3 per nm² at 2.35 Å, Si–As 4.7 per nm² at 2.42–2.48 Å", "structure": {"cell_A": [[5.661, 0.0, 0.0], [0.0, 7.531, 0.0], [0.0, 0.0, 61.44]], "symbols": "Zn Zn As As As As Zn Zn Zn Zn As As As As Zn Zn Zn Zn As As As As Zn Zn Zn Zn As As As As Zn Zn Zn Zn As As As As Zn Zn Zn Zn As As As As Zn Zn Zn Zn As As As As Zn Zn Si Ge Si Si Si Ge Si Si Si Ge Si Si Si Ge Si Si Si Ge Si Si Si Ge Si Si Si Ge Si Si Si Ge Si Si Si Ge Si Si Si Ge Si Si Si Ge Si Si Si Ge Si Si H H H H", "substrate_atoms": 56, "positions_from_the_learned_potential_A": [[0.41, 6.59, 7.59], [3.24, 4.71, 7.6], [2.03, 0.74, 6.91], [4.86, 3.02, 6.91], [3.62, 6.97, 8.25], [0.79, 4.32, 8.26], [5.6, 1.32, 8.55], [2.77, 2.43, 8.55], [2.65, 6.54, 10.48], [5.48, 4.75, 10.48], [0.79, 0.77, 10.79], [3.62, 3.0, 10.79], [4.88, 6.77, 11.83], [2.05, 4.53, 11.83], [3.05, 1.0, 12.13], [0.22, 2.76, 12.13], [0.22, 6.53, 14.07], [3.05, 4.77, 14.07], [2.05, 0.76, 14.37], [4.88, 3.0, 14.37], [3.61, 6.77, 15.44], [0.78, 4.53, 15.44], [5.44, 1.0, 15.74], [2.61, 2.76, 15.74], [2.61, 6.53, 17.68], [5.44, 4.77, 17.68], [0.78, 0.76, 17.98], [3.61, 3.0, 17.98], [4.88, 6.77, 19.05], [2.05, 4.53, 19.05], [3.05, 1.0, 19.35], [0.22, 2.76, 19.35], [0.22, 6.53, 21.28], [3.05, 4.77, 21.28], [2.05, 0.76, 21.59], [4.88, 3.0, 21.59], [3.61, 6.77, 22.65], [0.78, 4.53, 22.65], [5.44, 1.0, 22.96], [2.61, 2.76, 22.96], [2.61, 6.53, 24.89], [5.44, 4.77, 24.89], [0.78, 0.76, 25.19], [3.61, 3.0, 25.19], [4.89, 6.76, 26.25], [2.03, 4.53, 26.24], [3.05, 0.99, 26.51], [0.2, 2.78, 26.52], [0.22, 6.49, 28.48], [3.01, 4.73, 28.46], [2.1, 0.73, 28.76], [4.82, 3.03, 28.72], [3.67, 6.71, 29.75], [0.73, 4.45, 29.9], [5.61, 1.08, 29.93], [2.56, 2.69, 30.22], [1.12, 4.75, 53.28], [2.48, 2.83, 53.26], [2.49, 6.63, 53.25], [1.07, 0.94, 53.24], [3.92, 6.64, 51.39], [5.34, 4.72, 51.39], [5.33, 0.97, 51.36], [3.91, 2.82, 51.35], [1.08, 0.99, 49.47], [2.5, 6.6, 49.46], [2.51, 2.85, 49.45], [1.07, 4.7, 49.44], [3.9, 2.88, 47.54], [5.32, 0.96, 47.53], [5.35, 4.73, 47.53], [3.91, 6.57, 47.52], [1.07, 4.75, 45.62], [2.49, 2.84, 45.6], [2.52, 6.6, 45.6], [1.08, 0.92, 45.59], [3.9, 6.63, 43.69], [5.32, 4.71, 43.68], [5.35, 0.94, 43.68], [3.91, 2.79, 43.67], [1.07, 0.97, 41.76], [2.49, 6.58, 41.75], [2.52, 2.82, 41.75], [1.08, 4.66, 41.74], [3.9, 2.84, 39.83], [5.32, 0.93, 39.82], [5.35, 4.69, 39.82], [3.91, 6.54, 39.81], [1.07, 4.72, 37.91], [2.49, 2.8, 37.9], [2.52, 6.56, 37.9], [1.08, 0.88, 37.89], [3.89, 6.59, 35.96], [5.33, 4.7, 35.95], [5.34, 0.91, 35.99], [3.92, 2.78, 35.98], [1.11, 0.96, 34.12], [2.48, 6.55, 33.98], [2.5, 2.83, 34.13], [1.06, 4.65, 33.98], [3.81, 2.78, 32.21], [5.36, 0.99, 32.26], [5.29, 4.61, 32.1], [4.03, 6.59, 32.13], [0.29, 4.76, 54.52], [3.35, 2.8, 54.53], [3.3, 6.67, 54.5], [0.24, 0.94, 54.49]], "relaxed_positions_A": [[0.41, 6.59, 7.59], [3.24, 4.71, 7.6], [2.03, 0.74, 6.91], [4.86, 3.02, 6.91], [3.62, 6.97, 8.25], [0.79, 4.32, 8.26], [5.6, 1.32, 8.55], [2.77, 2.43, 8.55], [2.65, 6.54, 10.48], [5.48, 4.75, 10.48], [0.79, 0.77, 10.79], [3.62, 3.0, 10.79], [4.88, 6.77, 11.83], [2.05, 4.53, 11.83], [3.05, 1.0, 12.13], [0.22, 2.76, 12.13], [0.22, 6.53, 14.07], [3.05, 4.77, 14.07], [2.05, 0.76, 14.37], [4.88, 3.0, 14.37], [3.61, 6.77, 15.44], [0.78, 4.53, 15.44], [5.44, 1.0, 15.74], [2.61, 2.76, 15.74], [2.61, 6.53, 17.68], [5.44, 4.77, 17.68], [0.78, 0.76, 17.98], [3.61, 3.0, 17.98], [4.88, 6.77, 19.05], [2.05, 4.53, 19.05], [3.05, 1.0, 19.35], [0.22, 2.76, 19.35], [0.22, 6.53, 21.28], [3.05, 4.77, 21.28], [2.05, 0.76, 21.59], [4.88, 3.0, 21.59], [3.61, 6.77, 22.65], [0.78, 4.53, 22.65], [5.44, 1.0, 22.96], [2.61, 2.76, 22.96], [2.61, 6.53, 24.89], [5.44, 4.77, 24.89], [0.78, 0.76, 25.19], [3.61, 3.0, 25.19], [4.89, 6.75, 26.25], [2.04, 4.53, 26.25], [3.06, 0.99, 26.53], [0.22, 2.78, 26.53], [0.21, 6.5, 28.52], [2.96, 4.68, 28.52], [2.09, 0.71, 28.76], [4.81, 3.03, 28.7], [3.64, 6.69, 29.77], [0.72, 4.45, 29.91], [5.59, 1.09, 29.94], [2.51, 2.65, 30.28], [1.13, 4.78, 53.32], [2.49, 2.85, 53.3], [2.49, 6.66, 53.29], [1.07, 0.97, 53.28], [3.92, 6.66, 51.43], [5.34, 4.75, 51.43], [5.34, 0.99, 51.4], [3.91, 2.84, 51.39], [1.09, 1.01, 49.51], [2.51, 6.63, 49.5], [2.52, 2.87, 49.49], [1.08, 4.72, 49.48], [3.91, 2.9, 47.58], [5.33, 0.98, 47.57], [5.36, 4.75, 47.57], [3.91, 6.59, 47.56], [1.08, 4.77, 45.65], [2.5, 2.86, 45.64], [2.53, 6.62, 45.64], [1.08, 0.94, 45.63], [3.91, 6.65, 43.73], [5.33, 4.73, 43.72], [5.36, 0.96, 43.72], [3.91, 2.81, 43.71], [1.08, 0.99, 41.8], [2.5, 6.6, 41.79], [2.53, 2.84, 41.79], [1.08, 4.68, 41.78], [3.91, 2.87, 39.87], [5.33, 0.95, 39.86], [5.36, 4.71, 39.86], [3.91, 6.56, 39.85], [1.08, 4.74, 37.95], [2.5, 2.82, 37.93], [2.53, 6.59, 37.94], [1.08, 0.9, 37.92], [3.89, 6.6, 35.98], [5.34, 4.73, 35.99], [5.34, 0.92, 36.02], [3.94, 2.81, 36.03], [1.13, 0.98, 34.16], [2.48, 6.57, 34.0], [2.52, 2.85, 34.16], [1.06, 4.66, 34.02], [3.8, 2.79, 32.23], [5.38, 1.02, 32.28], [5.28, 4.61, 32.13], [4.04, 6.61, 32.16], [0.3, 4.78, 54.56], [3.36, 2.82, 54.57], [3.31, 6.69, 54.54], [0.25, 0.96, 54.53]], "largest_force_eV_per_A": 0.013}, "notes_on_the_results": {"warnings": ["The comparison with measurements had no search of the whole zone, and took every spin–orbit shift from r²SCAN, so it doesn't test how the edges of ZnAs are found here."]}, "run_times": ["structure search with the learned potential PET-MAD and D3 (108 atoms): 164 s on 16 vCPUs (Intel Xeon).", "r²SCAN+rVV10 potentials and edges of a bulk crystal in our DFT code, 2 runs (4 to 16 atoms): 4 to 7 s each on 16 vCPUs (AMD EPYC).", "HSE06 band edges of a bulk crystal in our DFT code, 2 runs (4 to 16 atoms): 7 to 13 s each on 16 vCPUs (AMD EPYC).", "r²SCAN+rVV10 relaxation of a slab in our DFT code, 3 runs (52 to 108 atoms): 67 to 214 s each on 16 vCPUs (AMD EPYC, Intel Xeon).", "r²SCAN+rVV10 single point of a slab in our DFT code, 3 runs (52 to 108 atoms): 20 to 170 s each on 16 vCPUs (AMD EPYC, Intel Xeon).", "HSE06 band edges of ZnAs, at listed points and over the zone, in our DFT code (16 atoms): 15 s on 16 vCPUs (AMD EPYC).", "HSE06 band edges of Si₃Ge, at listed points and over the zone, in our DFT code (4 atoms): 11 s on 16 vCPUs (AMD EPYC)."]}